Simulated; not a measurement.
{"formula": "V14MoRh", "space_group": "P4/mmm", "property": "plasma frequency and Fermi velocity", "method": {"name": "r²SCAN", "program": "The DFT code and BoltzTraP2 26.3.1", "known_error": "In our tests on 28 metals, its plasma frequencies missed the measured ones by 13% in the median and were mostly too high, most of all in the magnets Fe and FeSn, at 1.7 and 2.6 times the measured."}, "notes": ["BoltzTraP2 interpolated the bands from 105 irreducible k-points. The sums over the Fermi surface are at 300 K, without spin–orbit coupling. The plasma frequency is Drude's, unscreened. All electrons are taken to have one mean free path λ, which isn't calculated. Correlations that make electrons heavier are left out.", "These are the figures of the magnetic order that is given, and can change much with that order.", "The remaining notes are on the crystal's structure and ground state.", "r²SCAN can give a metal moments that are too large, or that the real one lacks, and can choose the wrong order."], "caution": "The crystal's structure or ground state is in some doubt; see the notes after the results.", "structure": {"cell": {"a": 5.974, "c": 5.992}, "sites": [["V", "1a", 0, 0, 0], ["V", "1c", 0.5, 0.5, 0], ["V", "2e", 0, 0.5, 0.5], ["V", "2f", 0, 0.5, 0], ["V", "8r", 0.2495, 0.2495, 0.2471], ["Mo", "1b", 0, 0, 0.5], ["Rh", "1d", 0.5, 0.5, 0.5]], "relaxed_in": "r²SCAN", "starting_structure": "a guess, made by putting other elements into another crystal's structure, and relaxing or resizing it with learned potentials"}, "values": {"plasma_frequency_eV": 5.87, "rms_fermi_velocity_1e5_m_per_s": 3.71, "resistivity_times_mean_free_path_1e-16_ohm_m2": 5.65, "lowest_plasma_frequency_eV": 5.85, "highest_plasma_frequency_eV": 5.9, "resistivity_times_mean_free_path_along_best_axis_1e-16_ohm_m2": 5.61, "resistivity_times_mean_free_path_along_worst_axis_1e-16_ohm_m2": 5.68, "spin_polarisation_of_current_percent": 1}, "ground_state": {"method": "r²SCAN", "program": "dft", "energy_above_hull_meV_per_atom": 10, "magnetic_order": "ferromagnetic", "kind_of_order_is_decided_in_this_method": false}, "notes_on_the_results": {"notes": ["The plasma frequency is 5.85 eV in the ab plane and 5.90 along c, with a root mean square of 5.87.", "The resistivity times λ is 5.68 × 10⁻¹⁶ Ω m² in the ab plane and 5.61 along c, with a harmonic mean of 5.65.", "The mean plasma frequency is 4.17 eV for the majority spin and 4.13 eV for the minority spin, which add in squares. In these sums the two spins have 0.53 and 0.75 states per eV and atom, with root-mean-square velocities of 4.11 and 3.40 × 10⁵ m/s. With one relaxation time, the current's spin polarisation is 1%, in favour of the majority spin.", "The remaining notes are on the crystal's structure and ground state.", "The magnetic order is undecided, since the lowest states are too close to rank with confidence."]}, "run_times": {"this_property": ["r²SCAN single point with band energies, 3 runs (16 atoms, 1,024 k-points, spin-polarised): from 36 s (bands at 45 k-points) to 92 s (bands at 320 k-points) on 16 vCPUs (AMD EPYC), summing to 3.0 min.", "BoltzTraP2, band interpolation and Boltzmann transport, 2 runs (16 atoms): 6 s (33 bands, 105 irreducible k-points) and 7 s (34 bands, 45 irreducible k-points) on 4 vCPUs (AMD EPYC).", "Together these used 48 vCPU-minutes."]}}